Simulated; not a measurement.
{"material": "Pm-3m NbIr₃(111) on P6₃/mmc WSe₂(0001)", "family": "metals on semiconductors and insulators", "design": {"substrate": "WSe2", "film": "NbIr3", "fit": 1}, "method": "One abrupt interface between two stoichiometric slabs in vacuum, at 0 K, with the film strained to the substrate. Indices are on the axes of each space group's standard setting. Each crystal was relaxed beforehand in r²SCAN+rVV10 in VASP. The learned potential PET-MAD ranked its faces and endings, and with D3 chose the arrangement, and but for magnetic metals and some other magnets set the film's thinning and inner displacements and each slab's far face, which DFT holds as they are. r²SCAN+rVV10 in our DFT code (PAW, 480 eV, dipole correction) relaxed up to 6 Å on each side of the interface, and the same atoms of each slab alone, for up to three pairs of endings. The values are those of the pair with the highest work of separation less the cost of its two cuts, which is the potential's less what the bare slabs gain in DFT. Band edges are those of the unstrained bulk crystals in HSE06, plus any spin–orbit shift from r²SCAN in VASP, lined up by the atoms' potentials in each slab's middle, and followed to the interface along any field there.", "check_against_measurements": {"summary": "The barriers were compared with published measurements on 249 pairs, whatever face was measured and with a pair's two barriers related by its measured gap, and were 0.45 eV off for electrons and 0.53 for holes (root mean square), with the largest misses on wide gaps. Their differences between two substrates under one metal beat predicting none, though for electrons only narrowly without the gaps of over 5 eV, but those between two metals on one substrate didn't: they were 0.44 eV off against 0.38, though 70% of those measured at 0.2 eV or more had the right sign. The works were compared with those of 62 pairs, mostly from liquid drops on ceramics or glass and then raised by 28% (the median by which the solid metals' calculated surface energies exceed their liquids' measured surface tensions), and were 0.76 J/m² too high on average, most of all on nitrides, SiC and diamond, and their differences were worse than predicting none (1.04 against 0.54 J/m²). The dipole is unchecked. Where two metals' barriers were calculated to differ by 0.65 eV or more, the measured difference was typically a third of that, so a ranking of metals is the calculation's, and may not hold in real contacts. The 25 electron barriers that were calculated at 0.6 eV or less, with 1.5 eV or more for holes, were 0.5 eV too low on average. About a fifth of the library was added after this comparison: most of its magnets, ordered alloys and semimetals, every crystal of over 24 atoms, and those with Pr, Nd or a noble gas. Eleven electron barriers with those metals, seven of them Cr's, were then 0.77 eV off, or 0.43 without Cr on BN, which was 2.2 eV too low. Three more were stopped unfinished.", "properties": {"electron barrier": {"bar": "missed, with an error in a change of substrate of 0.63 eV, against a bar of 0.40 and 1.31 for predicting no change", "least_change_taken_as_resolved": "0.65 eV"}, "hole barrier": {"bar": "missed, with an error in a change of substrate of 0.80 eV, against a bar of 0.40 and 1.71 for predicting no change", "least_change_taken_as_resolved": "0.8 eV"}}, "failed": {"a barrier's change between two metals on one substrate": "an error of 0.44 eV, against a bar of 0.40 and 0.38 for predicting no change", "work of separation": "an error in a change of 1.04 J/m², against a bar of 0.45 and 0.54 for predicting no change"}}, "known_limit": "Against measurements of liquid metals on crystals with a gap, this method's works of separation did worse than predicting no change. They are those of ideal, clean faces, and can be many times the measured ones, above all on diamond, SiC and nitrides.", "warnings": ["Nothing tests how far the two crystals would react in time, or whether this interface could be grown. Other faces, endings or oxygen contents can give very different values."], "substrate": {"formula": "WSe2", "space_group": "P6_3/mmc", "lattice_lengths_A": [3.299, 3.299, 13.083], "face": "(0001)", "cells_in_the_ending": 1, "outer_planes_before_relaxing": "Se, W at 1.7 Å", "on_the_relaxed_bare_face": "each element's outermost atom lies at a depth of 0.0 Å for Se and 1.7 Å for W", "hse06_gap_eV": 1.42, "r2scan_rvv10_gap_without_spin_orbit_coupling_eV": 1.12, "spin_orbit_coupling_included": true, "bare_ionisation_energy_eV": 5.12, "bare_electron_affinity_eV": 3.7}, "film": {"formula": "NbIr3", "space_group": "Pm-3m", "lattice_lengths_A": [3.888, 3.888, 3.888], "face": "(111)", "cells_in_the_ending": 1, "outer_planes_before_relaxing": "NbIr₃, NbIr₃ at 2.2 Å", "on_the_relaxed_bare_face": "each element's outermost atom lies at a depth of 0.0 Å for Ir and 0.0 Å for Nb", "note": "The lattice lengths are the unstrained crystal's, and the bare levels the strained film's.", "bare_work_function_eV": 5.22}, "fit": "1 cell of NbIr₃(111) on 3 of WSe₂(0001), with [1-10] along [1-100], in 28.3 Å² and 60 atoms; the film is strained by +3.9% and +3.9% in the plane and −1.6% along its normal", "values": {"electron_barrier_eV": 0.48, "hole_barrier_eV": 0.94, "work_of_separation_J_per_m2": 1.31, "shortest_distance_across_A": 2.53, "interface_dipole_eV": 1.04}, "standard_errors": {}, "definitions": {"electron_barrier_eV": "The substrate's conduction edge less the Fermi level.", "hole_barrier_eV": "The Fermi level less the substrate's valence edge.", "work_of_separation_J_per_m2": "The energy to part the interface into two relaxed slabs, with the film still strained.", "shortest_distance_across_A": "The shortest distance between an atom of the substrate and one of the film.", "interface_dipole_eV": "How far joining raises the film's levels against the substrate's, from where a common vacuum level puts them."}, "search": ["the learned potential PET-MAD, with D3's dispersion, relaxed 32 placings, and has a work of separation of 1.69 J/m² for this one", "WSe₂ ends, before relaxing and in one cell of its face, in Se, W at 1.7 Å", "NbIr₃ ends, before relaxing and in one cell of its face, in NbIr₃, NbIr₃ at 2.2 Å"], "other_endings": [], "bonding": "shortest distance across 2.53 Å (Ir–Se, the film's atom first); contacts within 1.17 times their covalent radii and 0.7 Å of both atoms' shortest: Ir–Se 10.6 per nm² at 2.53 Å, Nb–Se 10.6 per nm² at 3.14–3.16 Å", "structure": {"cell_A": [[0.0, 5.715, 0.0], [-4.949, -2.857, 0.0], [0.0, 0.0, 50.4]], "symbols": "Se W Se Se W Se Se W Se Se W Se Se W Se Se W Se Se W Se Se W Se Se W Se Se W Se Se W Se Se W Se Nb Ir Ir Ir Nb Ir Ir Ir Nb Ir Ir Ir Nb Ir Ir Ir Nb Ir Ir Ir Nb Ir Ir Ir", "substrate_atoms": 36, "positions_from_the_learned_potential_A": [[-1.64, 0.95, 6.97], [-3.3, 1.9, 8.63], [-1.65, 0.95, 10.29], [-3.3, 1.9, 13.61], [-1.65, 0.95, 15.28], [-3.3, 1.9, 16.94], [-1.65, 0.95, 20.15], [-3.3, 1.9, 21.82], [-1.65, 0.95, 23.48], [-3.27, 1.9, 26.78], [-1.65, 0.96, 28.49], [-3.36, 1.95, 30.11], [-3.29, 3.8, 6.97], [-4.95, -0.96, 8.63], [-3.3, 3.8, 10.29], [-0.0, 1.9, 13.61], [-3.3, -1.9, 15.28], [-0.0, 1.9, 16.94], [-3.3, -1.9, 20.15], [-0.0, 1.9, 21.82], [-3.3, -1.9, 23.48], [-0.02, 1.9, 26.78], [-3.3, -1.89, 28.43], [-4.88, -0.9, 30.11], [-4.94, 0.95, 6.97], [-1.65, 4.76, 8.63], [-4.95, 0.95, 10.29], [-1.65, 4.76, 13.61], [-0.0, 3.81, 15.28], [-1.65, 4.76, 16.94], [-0.0, 3.81, 20.15], [-1.65, 4.76, 21.82], [-0.0, 3.81, 23.48], [-1.65, -0.92, 26.78], [-4.95, 0.96, 28.43], [-1.64, 4.7, 30.11], [-3.29, -1.9, 43.41], [-0.79, 5.19, 43.43], [-0.79, 2.44, 43.43], [-3.36, 0.95, 43.43], [-0.0, 3.82, 41.34], [-2.47, 2.39, 41.3], [-2.48, -0.48, 41.3], [-4.94, -1.9, 41.3], [-1.65, 0.96, 39.07], [-4.12, -0.47, 39.07], [-4.12, 2.39, 39.07], [-1.65, 3.82, 39.07], [-3.3, -1.9, 36.93], [-0.83, -0.46, 36.88], [-0.82, 2.38, 36.88], [-3.29, 0.96, 36.88], [-0.0, 3.82, 34.62], [-2.43, 2.39, 34.64], [-2.49, -0.44, 34.64], [-0.01, 0.92, 34.64], [-1.64, 0.96, 32.56], [-4.16, -0.51, 32.51], [-4.06, 2.37, 32.51], [-1.66, 3.87, 32.51]], "relaxed_positions_A": [[-1.64, 0.95, 6.97], [-3.3, 1.9, 8.63], [-1.65, 0.95, 10.29], [-3.3, 1.9, 13.61], [-1.65, 0.95, 15.28], [-3.3, 1.9, 16.94], [-1.65, 0.95, 20.15], [-3.3, 1.9, 21.82], [-1.65, 0.95, 23.48], [-3.28, 1.9, 26.75], [-1.65, 0.96, 28.48], [-3.39, 1.95, 30.1], [-3.29, 3.8, 6.97], [-4.95, -0.96, 8.63], [-3.3, 3.8, 10.29], [0.0, 1.9, 13.61], [-3.3, -1.9, 15.28], [0.0, 1.9, 16.94], [-3.3, -1.9, 20.15], [0.0, 1.9, 21.82], [-3.3, -1.9, 23.48], [-0.03, 1.9, 26.75], [-3.3, -1.9, 28.39], [-4.88, -0.89, 30.1], [-4.94, 0.95, 6.97], [-1.65, 4.76, 8.63], [-4.95, 0.95, 10.29], [-1.65, 4.76, 13.61], [0.0, 3.81, 15.28], [-1.65, 4.76, 16.94], [0.0, 3.81, 20.15], [-1.65, 4.76, 21.82], [0.0, 3.81, 23.48], [-1.65, -0.92, 26.75], [-4.95, 0.96, 28.39], [-1.65, 4.67, 30.1], [-3.29, -1.91, 43.39], [-0.79, 5.18, 43.41], [-0.78, 2.43, 43.41], [-3.36, 0.95, 43.41], [0.0, 3.81, 41.32], [-2.47, 2.39, 41.27], [-2.47, -0.48, 41.27], [-4.93, -1.91, 41.27], [-1.64, 0.95, 39.04], [-4.12, -0.47, 39.04], [-4.12, 2.38, 39.04], [-1.64, 3.81, 39.04], [-3.29, -1.9, 36.92], [-0.83, -0.47, 36.85], [-0.81, 2.37, 36.85], [-3.29, 0.96, 36.85], [0.01, 3.82, 34.61], [-2.42, 2.38, 34.62], [-2.49, -0.43, 34.62], [-0.02, 0.91, 34.62], [-1.64, 0.96, 32.54], [-4.17, -0.51, 32.5], [-4.06, 2.36, 32.5], [-1.65, 3.87, 32.5]], "largest_force_eV_per_A": 0.01}, "run_times": ["structure search with the learned potential PET-MAD and D3 (60 atoms): 111 s on 16 vCPUs (AMD EPYC).", "r²SCAN+rVV10 potentials and edges of a bulk crystal in our DFT code (6 atoms): 6 s on 16 vCPUs (AMD EPYC).", "HSE06 band edges of a bulk crystal in our DFT code (6 atoms): 15 s on 16 vCPUs (AMD EPYC).", "r²SCAN+rVV10 relaxation of a slab in our DFT code, 3 runs (24 to 60 atoms): 54 to 198 s each on 16 vCPUs (AMD EPYC).", "r²SCAN+rVV10 single point of a slab in our DFT code, 3 runs (24 to 60 atoms): 32 to 474 s each on 16 vCPUs (AMD EPYC)."]}